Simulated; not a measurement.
{"material": "P6₃mc Ru₇B₃(11-20) on Pmc2₁ ScAlN₂(010) [wurtzite (10-10)]", "family": "metals on semiconductors and insulators", "design": {"substrate": "ScAlN2", "film": "Ru7B3", "fit": 1}, "method": "One abrupt interface between two stoichiometric slabs in vacuum, at 0 K, with the film strained to the substrate. Indices are on the axes of each space group's standard setting. Each crystal was relaxed beforehand in r²SCAN+rVV10 in VASP. The learned potential PET-MAD ranked its faces and endings, and with D3 chose the arrangement, and but for magnetic metals and some other magnets set the film's thinning and inner displacements and each slab's far face, which DFT holds as they are. r²SCAN+rVV10 in our DFT code (PAW, 480 eV, dipole correction) relaxed up to 6 Å on each side of the interface, and the same atoms of each slab alone, for up to three pairs of endings. The values are those of the pair with the highest work of separation less the cost of its two cuts, which is the potential's less what the bare slabs gain in DFT. Band edges are those of the unstrained bulk crystals in HSE06, plus any spin–orbit shift from r²SCAN in VASP, lined up by the atoms' potentials in each slab's middle, and followed to the interface along any field there.", "check_against_measurements": {"summary": "The barriers were compared with published measurements on 249 pairs, whatever face was measured and with a pair's two barriers related by its measured gap, and were 0.45 eV off for electrons and 0.53 for holes (root mean square), with the largest misses on wide gaps. Their differences between two substrates under one metal beat predicting none, though for electrons only narrowly without the gaps of over 5 eV, but those between two metals on one substrate didn't: they were 0.44 eV off against 0.38, though 70% of those measured at 0.2 eV or more had the right sign. The works were compared with those of 62 pairs, mostly from liquid drops on ceramics or glass and then raised by 28% (the median by which the solid metals' calculated surface energies exceed their liquids' measured surface tensions), and were 0.76 J/m² too high on average, most of all on nitrides, SiC and diamond, and their differences were worse than predicting none (1.04 against 0.54 J/m²). The dipole is unchecked. Where two metals' barriers were calculated to differ by 0.65 eV or more, the measured difference was typically a third of that, so a ranking of metals is the calculation's, and may not hold in real contacts. The 25 electron barriers that were calculated at 0.6 eV or less, with 1.5 eV or more for holes, were 0.5 eV too low on average. About a fifth of the library was added after this comparison: most of its magnets, ordered alloys and semimetals, every crystal of over 24 atoms, and those with Pr, Nd or a noble gas. Eleven electron barriers with those metals, seven of them Cr's, were then 0.77 eV off, or 0.43 without Cr on BN, which was 2.2 eV too low. Three more were stopped unfinished.", "properties": {"electron barrier": {"bar": "missed, with an error in a change of substrate of 0.63 eV, against a bar of 0.40 and 1.31 for predicting no change", "least_change_taken_as_resolved": "0.65 eV"}, "hole barrier": {"bar": "missed, with an error in a change of substrate of 0.80 eV, against a bar of 0.40 and 1.71 for predicting no change", "least_change_taken_as_resolved": "0.8 eV"}}, "failed": {"a barrier's change between two metals on one substrate": "an error of 0.44 eV, against a bar of 0.40 and 0.38 for predicting no change", "work of separation": "an error in a change of 1.04 J/m², against a bar of 0.45 and 0.54 for predicting no change"}}, "known_limit": "Against measurements of liquid metals on crystals with a gap, this method's works of separation did worse than predicting no change. They are those of ideal, clean faces, and can be many times the measured ones, above all on diamond, SiC and nitrides.", "warnings": ["Under this face, ScAlN₂'s ordered cell has planes with unlike shares of Sc and Al, where a random alloy's are alike. So its bare levels and the values belong to this ordering and ending, and needn't be the alloy's.", "ScAlN₂ is a small ordered cell, which stands for a crystal whose mixed atoms are usually disordered. Its gap and band edges may differ from a random one's by a few tenths of an eV.", "Nothing tests how far the two crystals would react in time, or whether this interface could be grown. Other faces, endings or oxygen contents can give very different values."], "caution": "Some of these results are doubtful; see the notes after them.", "substrate": {"formula": "ScAlN2", "space_group": "Pmc2_1", "lattice_lengths_A": [3.322, 5.916, 4.934], "face": "(010)", "cells_in_the_ending": 1, "outer_planes_before_relaxing": "ScN, AlN at 1.0 Å, AlN at 2.8 Å", "on_the_relaxed_bare_face": "each element's outermost atom lies at a depth of 0.0 Å for Sc, 0.0 Å for N and 0.9 Å for Al", "hse06_gap_eV": 4.21, "r2scan_rvv10_gap_without_spin_orbit_coupling_eV": 3.37, "spin_orbit_coupling_included": false, "bare_ionisation_energy_eV": 4.51, "bare_electron_affinity_eV": 0.3}, "film": {"formula": "Ru7B3", "space_group": "P6_3mc", "lattice_lengths_A": [7.454, 7.454, 4.7], "face": "(11-20)", "cells_in_the_ending": 1, "outer_planes_before_relaxing": "Ru₆B₂, Ru₄B₂ at 1.4 Å, Ru₄B₂ at 2.3 Å", "on_the_relaxed_bare_face": "each element's outermost atom lies at a depth of 0.0 Å for Ru and 0.1 Å for B", "note": "The lattice lengths are the unstrained crystal's, and the bare levels the strained film's.", "bare_work_function_eV": 4.74}, "fit": "1 cell of Ru₇B₃(11-20) on 4 of ScAlN₂(010), with [0001] along [001], in 65.6 Å² and 208 atoms; the film is strained by +5.0% and +2.9% in the plane and −3.1% along its normal", "values": {"electron_barrier_eV": 2.26, "hole_barrier_eV": 1.95, "work_of_separation_J_per_m2": 3.0, "shortest_distance_across_A": 1.45, "interface_dipole_eV": 2.18}, "standard_errors": {}, "definitions": {"electron_barrier_eV": "The substrate's conduction edge less the Fermi level.", "hole_barrier_eV": "The Fermi level less the substrate's valence edge.", "work_of_separation_J_per_m2": "The energy to part the interface into two relaxed slabs, with the film still strained.", "shortest_distance_across_A": "The shortest distance between an atom of the substrate and one of the film.", "interface_dipole_eV": "How far joining raises the film's levels against the substrate's, from where a common vacuum level puts them."}, "search": ["the learned potential PET-MAD, with D3's dispersion, relaxed 48 placings of 3 pairs of endings, and has a work of separation of 3.13 J/m² for this one", "ScAlN₂ ends, before relaxing and in one cell of its face, in ScN, AlN at 1.0 Å, AlN at 2.8 Å", "Ru₇B₃ ends, before relaxing and in one cell of its face, in Ru₆B₂, Ru₄B₂ at 1.4 Å, Ru₄B₂ at 2.3 Å", "ScAlN₂'s indices are on its ordered cell's axes, and its (010) is the (10-10) face of its parent wurtzite"], "other_endings": ["in the same DFT with Ru₇B₃ ending in Ru₃B, Ru₄B₂ at 1.4 Å, Ru₄B₂ at 2.3 Å (the cut goes through a plane of Ru₆B₂, and leaves it partly filled, with Ru₃B), which ranks 0.35 J/m² behind: electron barrier 1.35 eV, hole barrier 2.86 eV, dipole +3.01 eV and work of separation 2.86 J/m², with a bare work function of 4.67 eV for Ru₇B₃ and B–N nearest across (its joined cell's furthest atom, of B, moved 0.66 Å; less sure, for a field in a slab)", "in the same DFT with Ru₇B₃ ending in Ru₄B₂, Ru₄B₂ at 0.9 Å, Ru₆B₂ at 2.4 Å, which ranks 0.35 J/m² behind: electron barrier 2.26 eV, hole barrier 1.95 eV, dipole +2.38 eV and work of separation 2.64 J/m², with a bare work function of 4.95 eV for Ru₇B₃ and B–N nearest across (its joined cell's furthest atom, of B, moved 0.80 Å)"], "bonding": "shortest distance across 1.45 Å (B–N, the film's atom first); contacts within 1.17 times their covalent radii and 0.7 Å of both atoms' shortest: B–N 1.5 per nm² at 1.45 Å, Ru–N 4.6 per nm² at 2.10–2.12 Å, Ru–Sc 10.7 per nm² at 2.54–3.23 Å, B–Sc 3.1 per nm² at 2.81–2.88 Å", "structure": {"cell_A": [[0.0, 4.934, 0.0], [-13.287, 0.0, 0.0], [0.0, 0.0, 50.4]], "symbols": "Sc N Al N N Al N Sc Sc N Al N N Al N Sc Sc N Al N N Al N Sc Sc N Al N N Al N Sc Sc N Al N N Al N Sc Sc N Al N N Al N Sc Sc N Al N N Al N Sc Sc N Al N N Al N Sc Sc N Al N N Al N Sc Sc N Al N N Al N Sc Sc N Al N N Al N Sc Sc N Al N N Al N Sc Sc N Al N N Al N Sc Sc N Al N N Al N Sc Sc N Al N N Al N Sc Sc N Al N N Al N Sc Ru Ru Ru Ru B B B B Ru Ru Ru Ru Ru Ru Ru Ru Ru Ru B B Ru Ru Ru Ru B B B B Ru Ru Ru Ru Ru Ru Ru Ru Ru Ru B B Ru Ru Ru Ru B B B B Ru Ru Ru Ru Ru Ru Ru Ru Ru Ru B B Ru Ru Ru Ru B B B B Ru Ru Ru Ru Ru Ru Ru Ru Ru Ru B B", "substrate_atoms": 128, "positions_from_the_learned_potential_A": [[-9.97, 4.9, 7.09], [-9.97, 2.86, 7.11], [-8.31, 2.43, 7.95], [-8.31, 0.51, 8.09], [-8.31, 2.97, 9.76], [-8.31, 4.84, 9.88], [-9.97, 0.31, 10.79], [-9.97, 2.47, 10.83], [-9.97, 0.0, 12.9], [-9.97, 2.77, 12.95], [-8.3, 2.38, 13.88], [-8.3, 0.5, 14.0], [-8.3, 2.96, 15.65], [-8.3, 4.84, 15.77], [-9.97, 0.31, 16.7], [-9.97, 2.47, 16.74], [-9.97, 0.0, 18.82], [-9.97, 2.77, 18.87], [-8.3, 2.38, 19.79], [-8.3, 0.5, 19.91], [-8.3, 2.96, 21.57], [-8.3, 4.84, 21.68], [-9.97, 0.31, 22.61], [-9.97, 2.47, 22.66], [-9.94, 0.01, 24.71], [-9.92, 2.78, 24.76], [-8.29, 2.38, 25.73], [-8.29, 0.5, 25.82], [-8.26, 2.96, 27.52], [-8.3, 4.86, 27.59], [-9.98, 0.41, 28.42], [-9.94, 2.63, 28.63], [-6.65, 4.9, 7.09], [-6.65, 2.86, 7.11], [-4.99, 2.43, 7.95], [-4.99, 0.51, 8.09], [-4.99, 2.97, 9.76], [-4.99, 4.84, 9.88], [-6.65, 0.31, 10.79], [-6.65, 2.47, 10.83], [-6.64, 0.0, 12.9], [-6.64, 2.77, 12.95], [-4.98, 2.38, 13.88], [-4.98, 0.5, 14.0], [-4.98, 2.96, 15.65], [-4.98, 4.84, 15.77], [-6.64, 0.31, 16.7], [-6.64, 2.47, 16.74], [-6.64, 0.0, 18.82], [-6.64, 2.77, 18.87], [-4.98, 2.38, 19.79], [-4.98, 0.5, 19.91], [-4.98, 2.96, 21.57], [-4.98, 4.84, 21.68], [-6.64, 0.31, 22.61], [-6.64, 2.47, 22.66], [-6.64, 4.93, 24.73], [-6.64, 2.77, 24.78], [-5.01, 2.36, 25.72], [-4.99, 0.48, 25.87], [-5.04, 2.93, 27.51], [-5.06, 4.81, 27.62], [-6.66, 0.28, 28.56], [-6.65, 2.45, 28.74], [-3.33, 4.9, 7.09], [-3.33, 2.86, 7.11], [-1.67, 2.43, 7.95], [-1.67, 0.51, 8.09], [-1.67, 2.97, 9.76], [-1.67, 4.84, 9.88], [-3.33, 0.31, 10.79], [-3.33, 2.47, 10.83], [-3.32, 0.0, 12.9], [-3.32, 2.77, 12.95], [-1.66, 2.38, 13.88], [-1.66, 0.5, 14.0], [-1.66, 2.96, 15.65], [-1.66, 4.84, 15.77], [-3.32, 0.31, 16.7], [-3.32, 2.47, 16.74], [-3.32, 0.0, 18.82], [-3.32, 2.77, 18.87], [-1.66, 2.38, 19.79], [-1.66, 0.5, 19.91], [-1.66, 2.96, 21.57], [-1.66, 4.84, 21.68], [-3.32, 0.31, 22.61], [-3.32, 2.47, 22.66], [-3.35, 0.0, 24.73], [-3.35, 2.77, 24.78], [-1.67, 2.39, 25.65], [-1.68, 0.52, 25.8], [-1.67, 3.0, 27.4], [-1.63, 4.87, 27.57], [-3.33, 0.21, 28.52], [-3.31, 2.5, 28.49], [-0.01, 4.9, 7.09], [-0.01, 2.86, 7.11], [-11.63, 2.43, 7.95], [-11.63, 0.51, 8.09], [-11.63, 2.97, 9.76], [-11.63, 4.84, 9.88], [-0.0, 0.31, 10.79], [-0.0, 2.47, 10.83], [0.0, 0.0, 12.9], [0.0, 2.77, 12.95], [-11.63, 2.38, 13.88], [-11.63, 0.5, 14.0], [-11.63, 2.96, 15.65], [-11.63, 4.84, 15.77], [0.0, 0.31, 16.7], [0.0, 2.47, 16.74], [0.0, 0.0, 18.82], [0.0, 2.77, 18.87], [-11.63, 2.38, 19.79], [-11.63, 0.5, 19.91], [-11.63, 2.96, 21.57], [-11.63, 4.84, 21.68], [0.0, 0.31, 22.61], [0.0, 2.47, 22.66], [-0.0, 0.01, 24.71], [-13.29, 2.79, 24.76], [-11.59, 2.4, 25.65], [-11.62, 0.53, 25.76], [-11.54, 3.03, 27.39], [-11.6, 4.91, 27.54], [-13.27, 0.39, 28.41], [-13.22, 2.56, 28.4], [-6.6, 2.22, 43.31], [-4.87, 4.68, 43.31], [-2.2, 0.73, 43.27], [-9.27, 3.19, 43.27], [-0.67, 4.16, 43.22], [-10.79, 1.68, 43.22], [-7.08, 4.32, 43.08], [-4.38, 1.85, 43.08], [-8.77, 0.74, 42.62], [-2.7, 3.21, 42.62], [-13.23, 2.34, 42.58], [-11.53, 4.81, 42.58], [-7.8, 3.01, 41.19], [-3.67, 0.54, 41.19], [-0.63, 4.75, 41.23], [-10.84, 2.28, 41.23], [-5.16, 3.01, 41.29], [-6.31, 0.54, 41.29], [-1.64, 1.69, 41.36], [-9.82, 4.15, 41.36], [-13.2, 2.23, 39.95], [-11.56, 4.7, 39.95], [-8.76, 0.52, 39.97], [-2.71, 3.0, 39.97], [-6.99, 4.2, 39.68], [-4.47, 1.74, 39.68], [-0.33, 4.22, 39.19], [-11.14, 1.75, 39.19], [-2.12, 0.56, 38.99], [-9.35, 3.02, 39.0], [-6.53, 2.14, 38.99], [-4.94, 4.62, 38.99], [-1.29, 3.03, 37.67], [-10.15, 0.56, 37.67], [-7.35, 4.69, 37.67], [-4.14, 2.25, 37.67], [-11.86, 3.08, 37.67], [-12.9, 0.63, 37.67], [-8.27, 1.7, 37.67], [-3.19, 4.16, 37.67], [-6.55, 2.2, 36.34], [-4.92, 4.68, 36.34], [-2.1, 0.55, 36.34], [-9.36, 3.03, 36.34], [-0.32, 4.21, 36.13], [-11.13, 1.74, 36.13], [-6.97, 4.21, 35.6], [-4.49, 1.74, 35.6], [-8.75, 0.55, 35.39], [-2.72, 3.03, 35.39], [-13.19, 2.19, 35.39], [-11.57, 4.68, 35.39], [-7.94, 3.1, 34.05], [-3.5, 0.46, 34.06], [-0.74, 4.61, 34.06], [-10.8, 2.27, 34.07], [-5.19, 3.11, 34.09], [-6.27, 0.64, 34.04], [-1.64, 1.61, 34.19], [-9.84, 4.15, 34.1], [-13.27, 1.98, 32.76], [-11.6, 4.71, 32.78], [-8.8, 0.61, 32.73], [-2.66, 2.98, 32.86], [-6.95, 4.32, 32.41], [-4.71, 1.58, 32.72], [-0.29, 4.14, 32.0], [-10.99, 1.62, 32.03], [-2.16, 0.52, 31.71], [-9.34, 3.16, 31.72], [-6.55, 2.34, 31.78], [-4.82, 4.64, 31.66], [-1.31, 2.88, 30.73], [-10.24, 0.36, 30.49], [-7.45, 4.84, 30.47], [-4.04, 2.21, 30.91], [-11.86, 3.02, 30.76], [-12.98, 0.54, 30.49], [-8.35, 1.66, 30.81], [-3.4, 0.28, 29.96]], "relaxed_positions_A": [[-9.97, 4.9, 7.09], [-9.97, 2.86, 7.11], [-8.31, 2.43, 7.95], [-8.31, 0.51, 8.09], [-8.31, 2.97, 9.76], [-8.31, 4.84, 9.88], [-9.97, 0.31, 10.79], [-9.97, 2.47, 10.83], [-9.97, 0.0, 12.9], [-9.97, 2.77, 12.95], [-8.3, 2.38, 13.88], [-8.3, 0.5, 14.0], [-8.3, 2.96, 15.65], [-8.3, 4.84, 15.77], [-9.97, 0.31, 16.7], [-9.97, 2.47, 16.74], [-9.97, 0.0, 18.82], [-9.97, 2.77, 18.87], [-8.3, 2.38, 19.79], [-8.3, 0.5, 19.91], [-8.3, 2.96, 21.57], [-8.3, 4.84, 21.68], [-9.97, 0.31, 22.61], [-9.97, 2.47, 22.66], [-9.94, 0.01, 24.72], [-9.92, 2.79, 24.76], [-8.29, 2.38, 25.74], [-8.29, 0.49, 25.83], [-8.27, 2.95, 27.53], [-8.31, 4.85, 27.6], [-9.98, 0.41, 28.43], [-9.96, 2.59, 28.64], [-6.65, 4.9, 7.09], [-6.65, 2.86, 7.11], [-4.99, 2.43, 7.95], [-4.99, 0.51, 8.09], [-4.99, 2.97, 9.76], [-4.99, 4.84, 9.88], [-6.65, 0.31, 10.79], [-6.65, 2.47, 10.83], [-6.64, 0.0, 12.9], [-6.64, 2.77, 12.95], [-4.98, 2.38, 13.88], [-4.98, 0.5, 14.0], [-4.98, 2.96, 15.65], [-4.98, 4.84, 15.77], [-6.64, 0.31, 16.7], [-6.64, 2.47, 16.74], [-6.64, 0.0, 18.82], [-6.64, 2.77, 18.87], [-4.98, 2.38, 19.79], [-4.98, 0.5, 19.91], [-4.98, 2.96, 21.57], [-4.98, 4.84, 21.68], [-6.64, 0.31, 22.61], [-6.64, 2.47, 22.66], [-6.64, 4.93, 24.74], [-6.64, 2.77, 24.79], [-5.01, 2.36, 25.73], [-4.99, 0.48, 25.86], [-5.04, 2.93, 27.51], [-5.06, 4.81, 27.62], [-6.66, 0.3, 28.53], [-6.65, 2.45, 28.74], [-3.33, 4.9, 7.09], [-3.33, 2.86, 7.11], [-1.67, 2.43, 7.95], [-1.67, 0.51, 8.09], [-1.67, 2.97, 9.76], [-1.67, 4.84, 9.88], [-3.33, 0.31, 10.79], [-3.33, 2.47, 10.83], [-3.32, 0.0, 12.9], [-3.32, 2.77, 12.95], [-1.66, 2.38, 13.88], [-1.66, 0.5, 14.0], [-1.66, 2.96, 15.65], [-1.66, 4.84, 15.77], [-3.32, 0.31, 16.7], [-3.32, 2.47, 16.74], [-3.32, 0.0, 18.82], [-3.32, 2.77, 18.87], [-1.66, 2.38, 19.79], [-1.66, 0.5, 19.91], [-1.66, 2.96, 21.57], [-1.66, 4.84, 21.68], [-3.32, 0.31, 22.61], [-3.32, 2.47, 22.66], [-3.34, 0.0, 24.73], [-3.35, 2.78, 24.78], [-1.67, 2.39, 25.65], [-1.68, 0.52, 25.81], [-1.67, 3.0, 27.4], [-1.62, 4.87, 27.58], [-3.32, 0.22, 28.53], [-3.3, 2.56, 28.51], [-0.01, 4.9, 7.09], [-0.01, 2.86, 7.11], [-11.63, 2.43, 7.95], [-11.63, 0.51, 8.09], [-11.63, 2.97, 9.76], [-11.63, 4.84, 9.88], [-0.0, 0.31, 10.79], [-0.0, 2.47, 10.83], [0.0, 0.0, 12.9], [0.0, 2.77, 12.95], [-11.63, 2.38, 13.88], [-11.63, 0.5, 14.0], [-11.63, 2.96, 15.65], [-11.63, 4.84, 15.77], [0.0, 0.31, 16.7], [0.0, 2.47, 16.74], [0.0, 0.0, 18.82], [0.0, 2.77, 18.87], [-11.63, 2.38, 19.79], [-11.63, 0.5, 19.91], [-11.63, 2.96, 21.57], [-11.63, 4.84, 21.68], [0.0, 0.31, 22.61], [0.0, 2.47, 22.66], [-0.0, 0.01, 24.72], [-13.29, 2.79, 24.76], [-11.59, 2.4, 25.65], [-11.62, 0.52, 25.76], [-11.54, 3.02, 27.4], [-11.6, 4.9, 27.55], [-13.26, 0.39, 28.42], [-13.23, 2.55, 28.42], [-6.61, 2.19, 43.35], [-4.89, 4.66, 43.35], [-2.22, 0.7, 43.3], [-9.28, 3.16, 43.3], [-0.69, 4.13, 43.25], [-10.81, 1.66, 43.25], [-7.1, 4.29, 43.11], [-4.4, 1.82, 43.11], [-8.78, 0.71, 42.66], [-2.71, 3.19, 42.65], [-13.25, 2.31, 42.61], [-11.55, 4.78, 42.61], [-7.82, 2.98, 41.23], [-3.68, 0.52, 41.22], [-0.65, 4.72, 41.26], [-10.86, 2.25, 41.26], [-5.18, 2.99, 41.32], [-6.32, 0.52, 41.32], [-1.66, 1.66, 41.39], [-9.84, 4.13, 41.39], [-13.21, 2.21, 39.98], [-11.57, 4.67, 39.98], [-8.78, 0.5, 40.01], [-2.73, 2.97, 40.0], [-7.0, 4.18, 39.72], [-4.49, 1.71, 39.71], [-0.35, 4.2, 39.22], [-11.15, 1.72, 39.22], [-2.13, 0.54, 39.02], [-9.37, 3.0, 39.03], [-6.55, 2.12, 39.02], [-4.96, 4.59, 39.02], [-1.31, 3.01, 37.7], [-10.17, 0.54, 37.71], [-7.36, 4.66, 37.7], [-4.16, 2.23, 37.7], [-11.87, 3.05, 37.7], [-12.92, 0.61, 37.71], [-8.29, 1.68, 37.7], [-3.2, 4.14, 37.7], [-6.57, 2.17, 36.37], [-4.94, 4.66, 36.38], [-2.12, 0.53, 36.37], [-9.38, 3.0, 36.37], [-0.33, 4.19, 36.16], [-11.15, 1.71, 36.16], [-6.98, 4.19, 35.63], [-4.51, 1.71, 35.64], [-8.77, 0.52, 35.43], [-2.74, 3.01, 35.43], [-13.21, 2.17, 35.42], [-11.58, 4.66, 35.42], [-7.94, 3.08, 34.08], [-3.55, 0.46, 34.11], [-0.75, 4.55, 34.08], [-10.83, 2.26, 34.09], [-5.18, 3.11, 34.15], [-6.27, 0.62, 34.08], [-1.65, 1.54, 34.19], [-9.83, 4.11, 34.11], [-13.25, 1.95, 32.82], [-11.59, 4.71, 32.82], [-8.81, 0.59, 32.75], [-2.7, 2.96, 32.89], [-6.96, 4.32, 32.44], [-4.71, 1.58, 32.73], [-0.29, 4.13, 31.99], [-10.99, 1.59, 32.02], [-2.16, 0.51, 31.78], [-9.33, 3.14, 31.76], [-6.54, 2.36, 31.84], [-4.79, 4.6, 31.72], [-1.29, 2.8, 30.78], [-10.23, 0.32, 30.5], [-7.38, 4.88, 30.49], [-4.04, 2.16, 30.9], [-11.88, 3.03, 30.8], [-12.96, 0.56, 30.51], [-8.35, 1.64, 30.82], [-3.39, 0.32, 29.97]], "largest_force_eV_per_A": 0.062}, "notes_on_the_results": {"warnings": ["The joined cell has rearranged, moving an atom of B in Ru₇B₃ by 1.2 Å, and another search could end elsewhere.", "The crystals have begun to react or mix, and the values include that. These atoms have lost at least half of their shortest bonds to their own crystal, and are bonded to the other: 1 Ru of Ru₇B₃ (from B to Sc)."]}, "run_times": ["structure search with the learned potential PET-MAD and D3 (208 atoms): 732 s on 16 vCPUs (AMD EPYC).", "r²SCAN+rVV10 potentials and edges of a bulk crystal in our DFT code (8 atoms): 4 s on 16 vCPUs (AMD EPYC).", "HSE06 band edges of a bulk crystal in our DFT code (8 atoms): 5 s on 16 vCPUs (AMD EPYC).", "r²SCAN+rVV10 relaxation of a slab in our DFT code, 7 runs (80 to 208 atoms): 89 to 1,171 s each on 16 vCPUs (AMD EPYC).", "r²SCAN+rVV10 single point of a slab in our DFT code, 3 runs (208 atoms): 504 to 1,474 s each on 60 vCPUs (AMD EPYC, Intel Xeon).", "r²SCAN+rVV10 single point of a slab in our DFT code, 4 runs (80 to 128 atoms): 166 to 176 s each on 16 vCPUs (AMD EPYC, Intel Xeon)."]}